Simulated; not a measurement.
{"material": "F-43m InAs(110) on Fdd2 Au₂O₃(010)", "family": "junctions of semiconductors and insulators", "design": {"substrate": "Au2O3", "film": "InAs", "fit": 1}, "method": "One abrupt interface between two stoichiometric slabs in vacuum, at 0 K, with the film strained to the substrate. Indices are on the axes of each space group's standard setting. Each crystal was relaxed beforehand in r²SCAN+rVV10 in VASP. The learned potential PET-MAD ranked its faces and endings, and with D3 chose the arrangement, and but for magnetic metals and some other magnets set the film's thinning and inner displacements and each slab's far face, which DFT holds as they are. r²SCAN+rVV10 in our DFT code (PAW, 480 eV, dipole correction) relaxed up to 6 Å on each side of the interface, and the same atoms of each slab alone, for up to three pairs of endings. The values are those of the pair with the highest work of separation less the cost of its two cuts, which is the potential's less what the bare slabs gain in DFT. Band edges are those of the unstrained bulk crystals in HSE06, plus any spin–orbit shift from r²SCAN in VASP, lined up by the atoms' potentials in each slab's middle, and followed to the interface along any field there.", "check_against_measurements": {"summary": "The valence offsets were compared with published measurements on 103 pairs, whatever face was measured, and the conduction offsets on 40, many of them derived from measured gaps. They were 0.91 and 0.93 eV off (root mean square). Half of the valence offsets were within 0.38 eV, but 19 missed by over 1 eV, and the worst by 3.9 eV. Sorted afterwards, those with a face that is said to be made neutral by a partly filled plane, or with a warning of a field, did no better than predicting no change, and those with a gap of over 6 eV were about 1.2 eV off. The work and the dipole are unchecked. About a fifth of the library was added after this comparison: most of its magnets, ordered alloys and semimetals, every crystal of over 24 atoms, and those with Pr, Nd or a noble gas.", "properties": {"valence offset": {"bar": "missed, with a mean error in a change of 0.92 eV, against a bar of 0.35 and 1.76 for predicting no change", "least_change_taken_as_resolved": "0.95 eV"}, "conduction offset": {"bar": "missed, with a mean error in a change of 0.70 eV, against a bar of 0.35 and 1.42 for predicting no change", "least_change_taken_as_resolved": "0.95 eV"}}}, "known_limit": "Our DFT code often warns that a k-mesh, which is shifted off Γ, lacks the crystal's symmetry. For 107 bulk crystals with that warning, the HSE06 gaps were within 0.1 eV of VASP's. Its effect on the slabs is untested.", "warnings": ["Nothing tests how far the two crystals would react in time, or whether this interface could be grown. Other faces, endings or oxygen contents can give very different values."], "caution": "Some of these results are doubtful; see the notes after them.", "substrate": {"formula": "Au2O3", "space_group": "Fdd2", "lattice_lengths_A": [10.542, 12.862, 3.847], "face": "(010)", "cells_in_the_ending": 1, "outer_planes_before_relaxing": "O, Au at 0.5 Å, O at 1.1 Å, Au at 1.6 Å", "on_the_relaxed_bare_face": "each element's outermost atom lies at a depth of 0.0 Å for O and 0.5 Å for Au", "hse06_gap_eV": 2.5, "r2scan_rvv10_gap_without_spin_orbit_coupling_eV": 1.28, "spin_orbit_coupling_included": true, "bare_ionisation_energy_eV": 7.57, "bare_electron_affinity_eV": 5.06}, "film": {"formula": "InAs", "space_group": "F-43m", "lattice_lengths_A": [6.088, 6.088, 6.088], "face": "(110)", "cells_in_the_ending": 1, "outer_planes_before_relaxing": "InAs, InAs at 2.2 Å", "on_the_relaxed_bare_face": "each element's outermost atom lies at a depth of 0.0 Å for As and 0.7 Å for In", "note": "The lattice lengths are the unstrained crystal's, and the bare levels the strained film's.", "hse06_gap_eV": 0.29, "r2scan_rvv10_gap_without_spin_orbit_coupling_eV": 0.12, "spin_orbit_coupling_included": true, "bare_ionisation_energy_eV": 5.18, "bare_electron_affinity_eV": 4.89}, "fit": "3 cells of InAs(110) on 4 of Au₂O₃(010), with [1-1-2] along [001], in 81.1 Å² and 206 atoms; the film is strained by +3.2% and +0.0% in the plane and −1.1% along its normal", "values": {"valence_offset_eV": 0.67, "conduction_offset_eV": -1.54, "work_of_separation_J_per_m2": 2.12, "shortest_distance_across_A": 1.84, "interface_dipole_eV": -1.71, "alignment": "straddling (type I), with the lower conduction edge in InAs and the higher valence edge in InAs"}, "standard_errors": {"valence_offset_eV": 0.2, "conduction_offset_eV": 0.2, "interface_dipole_eV": 0.2}, "definitions": {"valence_offset_eV": "The film's valence edge less the substrate's.", "conduction_offset_eV": "The film's conduction edge less the substrate's.", "work_of_separation_J_per_m2": "The energy to part the interface into two relaxed slabs, with the film still strained.", "shortest_distance_across_A": "The shortest distance between an atom of the substrate and one of the film.", "interface_dipole_eV": "How far joining raises the film's levels against the substrate's, from where a common vacuum level puts them.", "standard_errors": "Rough allowances for tied endings, a field in a slab, charge in r²SCAN's bands or a semimetal's gap on the k-mesh. They aren't statistical, and leave out the method's own error."}, "search": ["the learned potential PET-MAD, with D3's dispersion, relaxed 32 placings, and has a work of separation of 2.21 J/m² for this one", "Au₂O₃ ends, before relaxing and in one cell of its face, in O, Au at 0.5 Å, O at 1.1 Å, Au at 1.6 Å", "InAs ends, before relaxing and in one cell of its face, in InAs, InAs at 2.2 Å"], "other_endings": [], "bonding": "shortest distance across 1.84 Å (As–O, the film's atom first); contacts within 1.17 times their covalent radii and 0.7 Å of both atoms' shortest: As–O 2.5 per nm² at 1.84 Å, In–O 8.6 per nm² at 2.13–2.36 Å, As–Au 2.5 per nm² at 2.43–2.45 Å, In–Au 2.5 per nm² at 2.73–2.84 Å", "structure": {"cell_A": [[-7.694, 0.0, 0.0], [0.0, -10.542, 0.0], [0.0, 0.0, 57.6]], "symbols": "O Au O Au O O Au O Au O O Au O Au O O Au O Au O O Au O Au O O Au O Au O O Au O Au O O Au O Au O O Au O Au O O Au O Au O O Au O Au O O Au O Au O O Au O Au O O Au O Au O O Au O Au O O Au O Au O O Au O Au O O Au O Au O O Au O Au O O Au O Au O O Au O Au O O Au O Au O O Au O Au O O Au O Au O O Au O Au O O Au O Au O O Au O Au O O Au O Au O In As In As In As In As In As In As In As In As In As In As In As In As In As In As In As In As In As In As In As In As In As In As In As In As In As In As In As In As In As In As In As In As In As", "substrate_atoms": 140, "positions_from_the_learned_potential_A": [[-6.6, -2.61, 6.67], [-5.21, -3.88, 7.18], [-3.85, -5.28, 7.45], [-6.93, -1.42, 8.18], [-4.44, -2.82, 8.81], [-7.24, -0.18, 9.82], [-3.89, -4.04, 10.3], [-6.49, -2.64, 10.89], [-3.87, -1.23, 11.46], [-3.36, -5.08, 11.94], [-4.33, -2.44, 13.04], [-2.91, -3.87, 13.51], [-5.51, -5.27, 14.1], [-4.83, -1.4, 14.69], [-6.25, -2.83, 15.16], [-5.29, -0.19, 16.26], [-5.79, -4.04, 16.73], [-4.55, -2.64, 17.31], [-5.79, -1.23, 17.9], [-5.29, -5.08, 18.37], [-6.25, -2.44, 19.47], [-4.83, -3.87, 19.94], [-3.59, -5.27, 20.53], [-6.75, -1.4, 21.12], [-4.33, -2.83, 21.59], [-7.21, -0.19, 22.69], [-3.86, -4.06, 23.17], [-6.5, -2.63, 23.78], [-3.89, -1.24, 24.34], [-3.36, -5.15, 24.76], [-4.48, -2.4, 25.83], [-3.04, -3.6, 26.6], [-5.62, -5.31, 27.06], [-5.01, -1.38, 27.84], [-6.38, -2.98, 28.17], [-2.75, -2.61, 6.67], [-1.36, -3.88, 7.18], [-0.0, -5.28, 7.45], [-3.08, -1.42, 8.18], [-0.6, -2.82, 8.81], [-3.39, -0.18, 9.82], [-0.05, -4.04, 10.3], [-2.64, -2.64, 10.89], [-0.03, -1.23, 11.46], [-7.21, -5.08, 11.94], [-0.48, -2.44, 13.04], [-6.75, -3.87, 13.51], [-1.66, -5.27, 14.1], [-0.98, -1.4, 14.69], [-2.4, -2.83, 15.16], [-1.44, -0.19, 16.26], [-1.94, -4.04, 16.73], [-0.7, -2.64, 17.31], [-1.94, -1.23, 17.9], [-1.44, -5.08, 18.37], [-2.4, -2.44, 19.47], [-0.98, -3.87, 19.94], [-7.43, -5.27, 20.53], [-2.91, -1.4, 21.12], [-0.48, -2.83, 21.59], [-3.36, -0.19, 22.69], [-0.04, -4.03, 23.16], [-2.64, -2.65, 23.79], [-0.03, -1.22, 24.37], [-7.24, -5.07, 24.81], [-0.46, -2.33, 26.03], [-6.84, -3.86, 26.4], [-1.73, -4.82, 27.63], [-0.71, -0.98, 27.81], [-1.83, -2.28, 28.97], [-4.68, -7.88, 6.67], [-3.28, -9.15, 7.18], [-1.93, -0.0, 7.45], [-5.01, -6.69, 8.18], [-2.52, -8.09, 8.81], [-5.31, -5.45, 9.82], [-1.97, -9.31, 10.3], [-4.56, -7.91, 10.89], [-1.95, -6.51, 11.46], [-1.44, -10.35, 11.94], [-2.4, -7.71, 13.04], [-0.98, -9.14, 13.51], [-3.59, 0.0, 14.1], [-2.91, -6.67, 14.69], [-4.33, -8.1, 15.16], [-3.36, -5.46, 16.26], [-3.87, -9.31, 16.73], [-2.62, -7.91, 17.31], [-3.87, -6.51, 17.9], [-3.36, -10.35, 18.37], [-4.33, -7.71, 19.47], [-2.91, -9.14, 19.94], [-1.66, 0.0, 20.53], [-4.83, -6.67, 21.12], [-2.4, -8.1, 21.59], [-5.29, -5.46, 22.69], [-1.94, -9.3, 23.13], [-4.55, -7.88, 23.73], [-1.96, -6.52, 24.32], [-1.44, -10.31, 24.79], [-2.37, -7.64, 25.92], [-0.96, -9.04, 26.27], [-3.68, -10.44, 27.34], [-2.99, -6.41, 27.87], [-4.32, -7.96, 28.07], [-0.83, -7.88, 6.67], [-7.13, -9.15, 7.18], [-5.77, -0.0, 7.45], [-1.16, -6.69, 8.18], [-6.37, -8.09, 8.81], [-1.47, -5.45, 9.82], [-5.82, -9.31, 10.3], [-0.72, -7.91, 10.89], [-5.8, -6.51, 11.46], [-5.29, -10.35, 11.94], [-6.25, -7.71, 13.04], [-4.83, -9.14, 13.51], [-7.43, 0.0, 14.1], [-6.75, -6.67, 14.69], [-0.48, -8.1, 15.16], [-7.21, -5.46, 16.26], [-0.02, -9.31, 16.73], [-6.47, -7.91, 17.31], [-0.02, -6.51, 17.9], [-7.21, -10.35, 18.37], [-0.48, -7.71, 19.47], [-6.75, -9.14, 19.94], [-5.51, 0.0, 20.53], [-0.98, -6.67, 21.12], [-6.25, -8.1, 21.59], [-1.44, -5.46, 22.69], [-5.79, -9.3, 23.17], [-0.68, -7.91, 23.72], [-5.79, -6.49, 24.32], [-5.25, -10.3, 24.84], [-6.24, -7.72, 25.84], [-4.79, -9.05, 26.4], [-7.23, -10.34, 26.79], [-6.76, -6.82, 27.7], [-0.56, -8.2, 28.13], [-0.57, -6.62, 50.2], [-5.95, -5.61, 50.93], [-4.79, -6.38, 48.67], [-4.83, -9.02, 48.56], [-0.92, -6.38, 46.43], [-6.07, -5.52, 46.48], [-4.78, -6.37, 44.33], [-4.81, -9.02, 44.33], [-0.93, -6.37, 42.21], [-6.09, -5.5, 42.21], [-4.78, -6.37, 40.08], [-2.25, -5.5, 40.08], [-0.93, -6.37, 37.95], [-6.09, -5.5, 37.95], [-4.78, -6.37, 35.82], [-4.81, -9.02, 35.82], [-1.0, -6.35, 33.61], [-6.15, -5.52, 33.73], [-4.67, -6.35, 31.71], [-4.77, -9.02, 31.56], [-0.53, -3.97, 29.18], [-6.78, -5.96, 29.98], [-5.7, -3.1, 50.2], [-3.38, -2.1, 50.93], [-2.22, -2.86, 48.67], [-2.26, -5.5, 48.56], [-6.05, -2.87, 46.43], [-3.51, -2.01, 46.48], [-2.22, -2.86, 44.33], [-2.25, -5.5, 44.33], [-6.06, -2.86, 42.21], [-3.53, -1.99, 42.21], [-2.22, -2.86, 40.08], [-7.38, -1.99, 40.08], [-6.06, -2.86, 37.95], [-3.53, -1.99, 37.95], [-2.22, -2.86, 35.82], [-2.25, -5.5, 35.82], [-6.17, -2.89, 33.67], [-3.68, -1.92, 33.86], [-2.13, -2.95, 32.09], [-2.19, -5.51, 31.4], [-4.68, -4.44, 28.86], [-3.49, -2.11, 29.74], [-3.13, -10.13, 50.2], [-0.82, -9.13, 50.93], [-7.35, -9.89, 48.67], [-7.39, -1.99, 48.56], [-3.48, -9.9, 46.43], [-0.94, -9.04, 46.48], [-7.34, -9.88, 44.33], [-7.38, -1.99, 44.33], [-3.5, -9.88, 42.21], [-0.96, -9.02, 42.21], [-7.34, -9.88, 40.08], [-4.81, -9.02, 40.08], [-3.5, -9.88, 37.95], [-0.96, -9.02, 37.95], [-7.34, -9.88, 35.82], [-7.38, -1.99, 35.82], [-3.45, -9.85, 33.7], [-0.92, -9.02, 33.64], [-7.21, -10.07, 31.64], [-7.36, -2.16, 31.45], [-3.54, -9.54, 29.3], [-0.86, -9.59, 29.32]], "relaxed_positions_A": [[-6.6, -2.61, 6.67], [-5.21, -3.88, 7.18], [-3.85, -5.28, 7.45], [-6.93, -1.42, 8.18], [-4.44, -2.82, 8.81], [-7.24, -0.18, 9.82], [-3.89, -4.04, 10.3], [-6.49, -2.64, 10.89], [-3.87, -1.23, 11.46], [-3.36, -5.08, 11.94], [-4.33, -2.44, 13.04], [-2.91, -3.87, 13.51], [-5.51, -5.27, 14.1], [-4.83, -1.4, 14.69], [-6.25, -2.83, 15.16], [-5.29, -0.19, 16.26], [-5.79, -4.04, 16.73], [-4.55, -2.64, 17.31], [-5.79, -1.23, 17.9], [-5.29, -5.08, 18.37], [-6.25, -2.44, 19.47], [-4.83, -3.87, 19.94], [-3.59, -5.27, 20.53], [-6.75, -1.4, 21.12], [-4.33, -2.83, 21.59], [-7.21, -0.19, 22.69], [-3.86, -4.06, 23.18], [-6.51, -2.64, 23.78], [-3.9, -1.22, 24.33], [-3.35, -5.15, 24.77], [-4.48, -2.37, 25.84], [-3.07, -3.6, 26.57], [-5.63, -5.34, 27.02], [-5.1, -1.4, 27.79], [-6.38, -3.01, 28.15], [-2.75, -2.61, 6.67], [-1.36, -3.88, 7.18], [-0.0, -5.28, 7.45], [-3.08, -1.42, 8.18], [-0.6, -2.82, 8.81], [-3.39, -0.18, 9.82], [-0.05, -4.04, 10.3], [-2.64, -2.64, 10.89], [-0.03, -1.23, 11.46], [-7.21, -5.08, 11.94], [-0.48, -2.44, 13.04], [-6.75, -3.87, 13.51], [-1.66, -5.27, 14.1], [-0.98, -1.4, 14.69], [-2.4, -2.83, 15.16], [-1.44, -0.19, 16.26], [-1.94, -4.04, 16.73], [-0.7, -2.64, 17.31], [-1.94, -1.23, 17.9], [-1.44, -5.08, 18.37], [-2.4, -2.44, 19.47], [-0.98, -3.87, 19.94], [-7.43, -5.27, 20.53], [-2.91, -1.4, 21.12], [-0.48, -2.83, 21.59], [-3.36, -0.19, 22.69], [-0.05, -4.03, 23.16], [-2.66, -2.64, 23.8], [-0.03, -1.23, 24.36], [-7.24, -5.07, 24.8], [-0.46, -2.34, 26.03], [-6.85, -3.88, 26.38], [-1.74, -4.86, 27.55], [-0.68, -0.99, 27.79], [-1.81, -2.26, 28.97], [-4.68, -7.88, 6.67], [-3.28, -9.15, 7.18], [-1.93, -0.0, 7.45], [-5.01, -6.69, 8.18], [-2.52, -8.09, 8.81], [-5.31, -5.45, 9.82], [-1.97, -9.31, 10.3], [-4.56, -7.91, 10.89], [-1.95, -6.51, 11.46], [-1.44, -10.35, 11.94], [-2.4, -7.71, 13.04], [-0.98, -9.14, 13.51], [-3.59, 0.0, 14.1], [-2.91, -6.67, 14.69], [-4.33, -8.1, 15.16], [-3.36, -5.46, 16.26], [-3.87, -9.31, 16.73], [-2.62, -7.91, 17.31], [-3.87, -6.51, 17.9], [-3.36, -10.35, 18.37], [-4.33, -7.71, 19.47], [-2.91, -9.14, 19.94], [-1.66, 0.0, 20.53], [-4.83, -6.67, 21.12], [-2.4, -8.1, 21.59], [-5.29, -5.46, 22.69], [-1.94, -9.3, 23.13], [-4.57, -7.89, 23.73], [-1.96, -6.53, 24.31], [-1.45, -10.32, 24.77], [-2.36, -7.65, 25.91], [-0.97, -9.05, 26.24], [-3.77, -10.47, 27.36], [-3.01, -6.42, 27.8], [-4.32, -7.97, 28.07], [-0.83, -7.88, 6.67], [-7.13, -9.15, 7.18], [-5.77, -0.0, 7.45], [-1.16, -6.69, 8.18], [-6.37, -8.09, 8.81], [-1.47, -5.45, 9.82], [-5.82, -9.31, 10.3], [-0.72, -7.91, 10.89], [-5.8, -6.51, 11.46], [-5.29, -10.35, 11.94], [-6.25, -7.71, 13.04], [-4.83, -9.14, 13.51], [-7.43, 0.0, 14.1], [-6.75, -6.67, 14.69], [-0.48, -8.1, 15.16], [-7.21, -5.46, 16.26], [-0.02, -9.31, 16.73], [-6.47, -7.91, 17.31], [-0.02, -6.51, 17.9], [-7.21, -10.35, 18.37], [-0.48, -7.71, 19.47], [-6.75, -9.14, 19.94], [-5.51, 0.0, 20.53], [-0.98, -6.67, 21.12], [-6.25, -8.1, 21.59], [-1.44, -5.46, 22.69], [-5.79, -9.3, 23.17], [-0.69, -7.92, 23.71], [-5.8, -6.49, 24.32], [-5.25, -10.3, 24.84], [-6.26, -7.72, 25.83], [-4.82, -9.05, 26.41], [-7.24, -10.35, 26.74], [-6.76, -6.83, 27.69], [-0.55, -8.21, 28.1], [-0.59, -6.56, 50.2], [-5.97, -5.56, 50.93], [-4.81, -6.33, 48.66], [-4.85, -8.96, 48.55], [-0.94, -6.33, 46.42], [-6.09, -5.47, 46.48], [-4.8, -6.32, 44.33], [-4.83, -8.96, 44.33], [-0.95, -6.32, 42.2], [-6.11, -5.45, 42.2], [-4.8, -6.32, 40.07], [-2.27, -5.45, 40.07], [-0.95, -6.32, 37.95], [-6.11, -5.45, 37.94], [-4.8, -6.32, 35.82], [-4.83, -8.96, 35.82], [-1.01, -6.28, 33.6], [-6.15, -5.47, 33.72], [-4.69, -6.27, 31.68], [-4.77, -8.95, 31.56], [-0.59, -4.0, 29.12], [-6.81, -5.96, 29.96], [-5.72, -3.05, 50.2], [-3.4, -2.04, 50.93], [-2.24, -2.81, 48.66], [-2.28, -5.45, 48.55], [-6.07, -2.82, 46.42], [-3.53, -1.95, 46.48], [-2.24, -2.8, 44.33], [-2.27, -5.45, 44.33], [-6.08, -2.8, 42.2], [-3.55, -1.94, 42.2], [-2.24, -2.8, 40.07], [-7.4, -1.94, 40.07], [-6.08, -2.8, 37.95], [-3.55, -1.94, 37.94], [-2.24, -2.8, 35.82], [-2.27, -5.45, 35.82], [-6.19, -2.83, 33.64], [-3.69, -1.88, 33.84], [-2.12, -2.9, 32.07], [-2.19, -5.45, 31.35], [-4.63, -4.46, 28.78], [-3.49, -2.03, 29.69], [-3.15, -10.08, 50.2], [-0.84, -9.07, 50.93], [-7.37, -9.84, 48.66], [-7.41, -1.94, 48.55], [-3.5, -9.84, 46.42], [-0.96, -8.98, 46.48], [-7.37, -9.83, 44.33], [-7.4, -1.94, 44.33], [-3.52, -9.83, 42.2], [-0.98, -8.96, 42.2], [-7.37, -9.83, 40.07], [-4.83, -8.96, 40.07], [-3.52, -9.83, 37.95], [-0.98, -8.96, 37.94], [-7.37, -9.83, 35.82], [-7.4, -1.94, 35.82], [-3.46, -9.8, 33.69], [-0.93, -8.95, 33.63], [-7.2, -10.01, 31.64], [-7.36, -2.1, 31.41], [-3.52, -9.53, 29.3], [-0.84, -9.59, 29.28]], "largest_force_eV_per_A": 0.03}, "notes_on_the_results": {"warnings": ["Alone, the slab of Au₂O₃ has states deep in its gap, as a face that isn't fully reconstructed does. Its bare levels, the dipole and the work may therefore be far from a real surface's, and so may the line-up where the crystals hardly bond.", "r²SCAN all but closes InAs's gap, so its edges are less sure.", "In r²SCAN's narrower gaps the two crystals' bands overlap, so charge that passes between them may make the offsets too small.", "The joined cell has rearranged, moving an atom of O in Au₂O₃ by 1.3 Å and an atom of In in InAs by 2.4 Å, and another search could end elsewhere.", "The crystals have begun to react or mix, and the values include that. These atoms have lost at least half of their shortest bonds to their own crystal, and are bonded to the other: 1 O of Au₂O₃ (from Au to As)."]}, "run_times": ["structure search with the learned potential PET-MAD and D3 (206 atoms): 826 s on 16 vCPUs (AMD EPYC).", "r²SCAN+rVV10 potentials and edges of a bulk crystal in our DFT code, 2 runs (2 to 10 atoms): 4 to 10 s each on 16 vCPUs (AMD EPYC).", "HSE06 band edges of a bulk crystal in our DFT code, 2 runs (2 to 10 atoms): 6 to 13 s each on 16 vCPUs (AMD EPYC).", "r²SCAN+rVV10 relaxation of a slab in our DFT code, 3 runs (66 to 206 atoms): 29 to 687 s each on 16 vCPUs (AMD EPYC).", "r²SCAN+rVV10 single point of a slab in our DFT code, 3 runs (66 to 206 atoms): 48 to 531 s each on 16 vCPUs (AMD EPYC)."]}